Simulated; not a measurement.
{"formula": "VMo4", "space_group": "R-3m", "property": "orbital make-up of the electronic states", "method": {"name": "r²SCAN, with Löwdin's projections of the states", "program": "our DFT code", "known_error": "In our tests on 61 crystals, our DFT code and VASP agreed within 0.05 eV on a centre and 1 point on a share nine times in ten, but another choice of orbitals often changes a share by 10 to 60% of itself, and typically moves a centre by 0.1 eV, or by 0.3 for an early metal's d and 0.7 for a metal's p."}, "notes": ["Our DFT code projects the states on free atoms' orbitals, made orthogonal by Löwdin's method, and our own script averages over energy, so counts and shares are approximate.", "A shell's centre is the mean energy of the middle 80% of its filled states, over all its element's atoms, and its marks are the means around their 10% and 90% points. Its count includes its share of the bonds, so a formally empty shell has one too.", "Energies are from the Fermi level, and states are counted down to −17 eV. A shell may have gaps between its marks, so its centre is a mean and needn't be a level. Weight in a distant band can pull a mark far out, and the centre too.", "Densities of states are of both spins, and are converged to about 5%, except beside narrow peaks and in dips. Those at the Fermi level are averaged over about 0.1 eV, so beside a steep edge they take in its tail.", "The rest of the states lies in shells that aren't named, such as most elements' outer s, or in no orbital, as between the atoms. Most metals' empty p shells aren't projected on, so their neighbours' counts and shares take in part of that weight."], "values": {"filled_shells": {"V 3d": {"electrons_per_atom": 3.8, "centre_eV": -1.91, "lower_mark_eV": -3.9, "upper_mark_eV": -0.5}, "Mo 4d": {"electrons_per_atom": 5.2, "centre_eV": -2.75, "lower_mark_eV": -4.5, "upper_mark_eV": -1.0}}, "states_at_the_fermi_level_per_eV_per_atom": 0.49, "mean_states_per_eV_per_atom_in_ranges_from_the_fermi_level": {"−1.5 to 0 eV": 0.92, "−0.3 to 0 eV": 0.47, "0 to 0.3 eV": 0.53, "0 to 1.5 eV": 0.85}, "shares_at_the_fermi_level_percent": {"Mo 4d": 57, "V 3d": 26, "the rest": 16}, "states_at_the_fermi_level_per_eV_per_atom_of_its_element": {"V 3d": 0.64, "Mo 4d": 0.35}}, "structure": {"cell": {"a": 4.405, "c": 13.505}, "sites": [["V", "3a", 0, 0, 0], ["Mo", "6c", 0, 0, 0.2008], ["Mo", "6c", 0, 0, 0.3994]], "relaxed_in": "r²SCAN", "starting_structure": "a guess, made by putting other elements into another crystal's structure, and relaxing or resizing it with learned potentials"}, "ground_state": {"method": "r²SCAN", "program": "our DFT code", "energy_above_hull_meV_per_atom": 1, "magnetic_order": "none"}, "notes_on_the_results": {"notes": ["Within 1.5 eV of the Fermi level the density of states, per eV and atom and averaged over about 0.1 eV, is highest (1.68) at −1.45 eV. Within 1.5 eV of the Fermi level it is lowest (0.47) at −0.10 eV."]}, "run_times": {"this_property": ["Our DFT code, r²SCAN single point with density of states (5 atoms, 10×10×10 k-mesh, 18×18×18 k-mesh for the density of states): 12 s on 16 vCPUs (AMD EPYC)."]}}